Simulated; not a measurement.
{"formula": "In2SiF6", "space_group": "Fmmm", "property": "Raman spectrum", "method": {"name": "harmonic modes at Γ, from force constants by displacements in r²SCAN+rVV10, and Born charges and Raman tensors by perturbation theory in r²SCAN, with Placzek's formula for a powder's areas at 532 nm and 300 K, off resonance", "program": "The DFT code, with our own scripts for the modes, their symmetries and their areas", "known_error": "In our tests on 40 insulators, half of 110 measured Raman lines were met within 1.4%, and nine in ten within 7%; the line of largest area was the one that is measured strongest in 8 of 10 crystals (whose spectra we took from memory), and no efficiency was set against a measured one."}, "notes": ["Strongest means of largest area. Widths aren't calculated, and a narrow line may stand taller.", "Only a few kinds of bond are examined in naming a mode's motion, so it may also stretch others.", "The remaining notes are on the crystal's structure and ground state.", "The gap of a halide in r²SCAN+rVV10 is typically 25 to 35% too narrow, by our tests."], "caution": "Some of these results are doubtful; see the notes after them.", "structure": {"cell": {"a": 6.041, "b": 7.084, "c": 13.273}, "sites": [["In", "8i", 0, 0, 0.3417], ["Si", "4a", 0, 0, 0], ["F", "8g", 0.2837, 0, 0], ["F", "16m", 0, 0.1666, 0.0906]], "relaxed_in": "r²SCAN+rVV10", "starting_structure": "a guess, made by putting other elements into another crystal's structure, and relaxing or resizing it with learned potentials"}, "values": {"lines_allowed_by_symmetry": 12, "strongest_line_cm-1": 121, "strongest_line_percent_of_area": 68, "strongest_line_efficiency_1e-9_per_cm_per_sr": 460, "total_efficiency_1e-9_per_cm_per_sr": 680, "lines": [{"frequency_cm-1": 23, "symmetry": "B1g", "area_percent_of_strongest": null, "kinetic_energy_and_motion": "F 100%; turns SiF₆ groups"}, {"frequency_cm-1": 40, "symmetry": "B2g", "area_percent_of_strongest": null, "kinetic_energy_and_motion": "In 95%"}, {"frequency_cm-1": 54, "symmetry": "B3g", "area_percent_of_strongest": 5, "kinetic_energy_and_motion": "In 99%"}, {"frequency_cm-1": 97, "symmetry": "B3g", "area_percent_of_strongest": "<1", "kinetic_energy_and_motion": "F 99%; turns SiF₆ groups"}, {"frequency_cm-1": 116, "symmetry": "B2g", "area_percent_of_strongest": 19, "kinetic_energy_and_motion": "F 95%; turns SiF₆ groups"}, {"frequency_cm-1": 121, "symmetry": "Ag", "area_percent_of_strongest": 100, "kinetic_energy_and_motion": "In 100%"}, {"frequency_cm-1": 379, "symmetry": "B1g", "area_percent_of_strongest": "<1", "kinetic_energy_and_motion": "F 100%; bends SiF₆ groups"}, {"frequency_cm-1": 387, "symmetry": "B2g", "area_percent_of_strongest": "<1", "kinetic_energy_and_motion": "F 100%; bends SiF₆ groups"}, {"frequency_cm-1": 394, "symmetry": "Ag", "area_percent_of_strongest": 4, "kinetic_energy_and_motion": "F 100%; bends SiF₆ groups"}, {"frequency_cm-1": 455, "symmetry": "B3g", "area_percent_of_strongest": 3, "kinetic_energy_and_motion": "F 100%; stretches Si–F antisymmetrically"}, {"frequency_cm-1": 476, "symmetry": "Ag", "area_percent_of_strongest": 3, "kinetic_energy_and_motion": "F 100%; stretches Si–F antisymmetrically"}, {"frequency_cm-1": 666, "symmetry": "Ag", "area_percent_of_strongest": 13, "kinetic_energy_and_motion": "F 100%; stretches Si–F symmetrically"}], "optical_modes_by_where_symmetry_allows_them": {"Raman": "4Ag + 2B1g + 3B2g + 3B3g", "infrared": "4B1u + 4B2u + 3B3u", "neither Raman nor infrared": "Au"}, "mean_electronic_permittivity": 3.32}, "ground_state": {"method": "r²SCAN+rVV10", "program": "dft", "energy_above_hull_meV_per_atom": 0, "magnetic_order": "none"}, "notes_on_the_results": {"notes": ["Its lines under 50 cm⁻¹ aren't counted among the strongest, in the shares or in the efficiencies. They lie close to the laser's own line, and their areas go nearly as the inverse square of an unsure frequency. As calculated, and in percent of the strongest line above 50 cm⁻¹, those areas are 2 at 23 and 196 at 40 cm⁻¹.", "For the three strongest lines above 50 cm⁻¹, the sites with at least 15% of the kinetic energy are: In (100%) in the Ag line at 121 cm⁻¹; F2 (58%) and F1 (37%) in the B2g line at 116 cm⁻¹; F2 (72%) and F1 (28%) in the Ag line at 666 cm⁻¹. An element's sites are numbered in the structure's order.", "In its harmonic spectrum, by frozen waves, a mode at Γ or on the zone's boundary is too soft, beside the calculation's noise, to be sure of its frequency or that it's real.", "The remaining notes are on the crystal's structure and ground state.", "The crystal's relaxation began in space group C2/m with 9 atoms in the primitive cell, and ended within 0.03 Å of the higher symmetry of space group Fmmm."]}, "run_times": {"this_property": ["r²SCAN+rVV10 finite-difference Γ-point phonons with their ground state (9 atoms, 72 k-points): 68 s on 16 vCPUs (Intel Xeon).", "r²SCAN DFPT permittivity and Born charges with their ground state (9 atoms, 72 k-points, further k-points of its own for the field's response): 28 s on 16 vCPUs (AMD EPYC).", "r²SCAN DFPT Raman tensors and χ⁽²⁾ with their ground state (9 atoms, 48 k-points, 7×7×7 k-mesh for the density and further k-points of its own for the field's response): 2.2 min on 16 vCPUs (AMD EPYC).", "Together these used 61 vCPU-minutes."]}}